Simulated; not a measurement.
{"series": "Wet etching by ClO⁻, as an oxidant, with 3 further water molecules: Ge–GeH₃, with OH or GeH₃ on the centre", "what_changes": "the number of GeH₃ groups on the centre", "about": "These values are gathered from the members' own records, and the series may have further members that aren't given here. A pair of members is compared in the methods that have both. The methods disagree on it if two put it in opposite orders, each by more than any stated margin, and it's otherwise too close to tell if one is within that margin. Signs are counted likewise. A percentage is null where the mean size is within the margin. Agreement between methods doesn't show that they're right.", "quantities": [{"quantity": "the free-energy barrier at 25 °C, in kJ/mol, as the largest rise from the separate reactants, their complex or an intermediate", "methods_and_checks": ["Each cluster is a free molecule, whose name gives the bond that breaks after a dash, or as atoms 1 and 2 of its SMILES, and one step's rate isn't a film's etch rate. The functionals' values are def2-TZVPD single points by PySCF 2.15.1, in SMD water unless another continuum is named, on B3LYP-D4's structures, which a learned potential proposed, and with B3LYP-D4's vibrations. Any CCSD(T) is Psi4 1.11's DLPNO, with MP2's correction to the basis limit and ωB97M-V's solvation. The separate reactants are the cluster alone, and the etchant with its waters, each at 1 mol/L but for water, which is pure. Every method's barrier is along the path whose top is the lowest found by ωB97M-V, though it may start from a minimum beside that path, and every method's highest free energy is on that same path, which needn't be the lowest by the other methods. These calculations missed their check against measurements. ωB97M-V's barriers are 13 kJ/mol (17%) off on average for molecules in water, and order 49 of 53 clearly different pairs rightly, but its differences are about as far off as the measured ones are large. Against films' etch rates it's 27 kJ/mol (30%) off for Si, Ge and their compounds, and 44 (54%) too low for metals' oxides. It orders only 24 of 35 clear pairs of films rightly, and wrongly makes nitride faster than silica in dilute HF, and Ge slower than Si in H₂O₂.", "The products' complex is the lowest oxidised form that was found, which may lie further steps beyond the last saddle.", "The search sought only the transfer of the oxidant's O, and not of its Cl, which may be much faster."], "members": [{"member": "Ge(OH)₃–GeH₃", "note": "Oxidation in one step.", "ωB97M-V": 80.3, "PBE0-D3(BJ)": 67.6, "r²SCAN-D4": 36.9, "LC-ωPBE-D3(BJ)": 107.9, "ωB97M-V in C-PCM": 69.1}, {"member": "Ge(GeH₃)(OH)₂–GeH₃", "note": "Oxidation in several steps.", "ωB97M-V": 85.4, "PBE0-D3(BJ)": 71.4, "r²SCAN-D4": 40.5, "LC-ωPBE-D3(BJ)": 113.5, "ωB97M-V in C-PCM": 71.7}, {"member": "Ge(GeH₃)₂(OH)–GeH₃", "note": "Oxidation in one step.", "ωB97M-V": 90.0, "PBE0-D3(BJ)": 81.4, "r²SCAN-D4": 60.6, "LC-ωPBE-D3(BJ)": 113.3, "ωB97M-V in C-PCM": 84.1}, {"member": "Ge(GeH₃)₃–GeH₃", "note": "Oxidation in one step.", "ωB97M-V": 111.9, "PBE0-D3(BJ)": 101.5, "r²SCAN-D4": 76.8, "LC-ωPBE-D3(BJ)": 139.8, "ωB97M-V in C-PCM": 114.7}], "agreement": {"margin": 4.0, "all methods": {"on_each_member's_sign": {"agree": 4, "disagree": 0}, "on_each_pair's_order": {"agree": 4, "disagree": 0, "too_close_to_tell": 2}}, "PBE0-D3(BJ) against ωB97M-V": {"on_each_member's_sign": {"agree": 4, "disagree": 0}, "on_each_pair's_order": {"agree": 5, "disagree": 0, "too_close_to_tell": 1}, "mean_difference": -11.4, "mean_absolute_difference_as_percent_of_the_mean_size": 12.4, "mean_absolute_difference_in_changes_between_members_as_percent_of_their_mean_size": 18.6}, "r²SCAN-D4 against ωB97M-V": {"on_each_member's_sign": {"agree": 4, "disagree": 0}, "on_each_pair's_order": {"agree": 5, "disagree": 0, "too_close_to_tell": 1}, "mean_difference": -38.2, "mean_absolute_difference_as_percent_of_the_mean_size": 41.6, "mean_absolute_difference_in_changes_between_members_as_percent_of_their_mean_size": 55.1}, "LC-ωPBE-D3(BJ) against ωB97M-V": {"on_each_member's_sign": {"agree": 4, "disagree": 0}, "on_each_pair's_order": {"agree": 5, "disagree": 0, "too_close_to_tell": 1}, "mean_difference": 26.7, "mean_absolute_difference_as_percent_of_the_mean_size": 29.1, "mean_absolute_difference_in_changes_between_members_as_percent_of_their_mean_size": 14.8}, "ωB97M-V in C-PCM against ωB97M-V": {"on_each_member's_sign": {"agree": 4, "disagree": 0}, "on_each_pair's_order": {"agree": 5, "disagree": 0, "too_close_to_tell": 1}, "mean_difference": -7.0, "mean_absolute_difference_as_percent_of_the_mean_size": 9.1, "mean_absolute_difference_in_changes_between_members_as_percent_of_their_mean_size": 55.1}}}, {"quantity": "the path's highest free energy above the separate reactants at 25 °C, in kJ/mol", "methods_and_checks": ["Each cluster is a free molecule, whose name gives the bond that breaks after a dash, or as atoms 1 and 2 of its SMILES, and one step's rate isn't a film's etch rate. The functionals' values are def2-TZVPD single points by PySCF 2.15.1, in SMD water unless another continuum is named, on B3LYP-D4's structures, which a learned potential proposed, and with B3LYP-D4's vibrations. Any CCSD(T) is Psi4 1.11's DLPNO, with MP2's correction to the basis limit and ωB97M-V's solvation. The separate reactants are the cluster alone, and the etchant with its waters, each at 1 mol/L but for water, which is pure. Every method's barrier is along the path whose top is the lowest found by ωB97M-V, though it may start from a minimum beside that path, and every method's highest free energy is on that same path, which needn't be the lowest by the other methods. These calculations missed their check against measurements. ωB97M-V's barriers are 13 kJ/mol (17%) off on average for molecules in water, and order 49 of 53 clearly different pairs rightly, but its differences are about as far off as the measured ones are large. Against films' etch rates it's 27 kJ/mol (30%) off for Si, Ge and their compounds, and 44 (54%) too low for metals' oxides. It orders only 24 of 35 clear pairs of films rightly, and wrongly makes nitride faster than silica in dilute HF, and Ge slower than Si in H₂O₂.", "The products' complex is the lowest oxidised form that was found, which may lie further steps beyond the last saddle.", "The search sought only the transfer of the oxidant's O, and not of its Cl, which may be much faster."], "members": [{"member": "Ge(OH)₃–GeH₃", "ωB97M-V": 80.3, "PBE0-D3(BJ)": 67.6, "r²SCAN-D4": 36.9, "LC-ωPBE-D3(BJ)": 107.9, "ωB97M-V in C-PCM": 69.1}, {"member": "Ge(GeH₃)(OH)₂–GeH₃", "ωB97M-V": 85.4, "PBE0-D3(BJ)": 71.4, "r²SCAN-D4": 40.5, "LC-ωPBE-D3(BJ)": 113.5, "ωB97M-V in C-PCM": 71.7}, {"member": "Ge(GeH₃)₂(OH)–GeH₃", "ωB97M-V": 90.0, "PBE0-D3(BJ)": 81.4, "r²SCAN-D4": 60.6, "LC-ωPBE-D3(BJ)": 113.3, "ωB97M-V in C-PCM": 84.1}, {"member": "Ge(GeH₃)₃–GeH₃", "ωB97M-V": 111.9, "PBE0-D3(BJ)": 101.5, "r²SCAN-D4": 76.8, "LC-ωPBE-D3(BJ)": 139.8, "ωB97M-V in C-PCM": 114.7}], "agreement": {"margin": 4.0, "all methods": {"on_each_member's_sign": {"agree": 4, "disagree": 0}, "on_each_pair's_order": {"agree": 4, "disagree": 0, "too_close_to_tell": 2}}, "PBE0-D3(BJ) against ωB97M-V": {"on_each_member's_sign": {"agree": 4, "disagree": 0}, "on_each_pair's_order": {"agree": 5, "disagree": 0, "too_close_to_tell": 1}, "mean_difference": -11.4, "mean_absolute_difference_as_percent_of_the_mean_size": 12.4, "mean_absolute_difference_in_changes_between_members_as_percent_of_their_mean_size": 18.6}, "r²SCAN-D4 against ωB97M-V": {"on_each_member's_sign": {"agree": 4, "disagree": 0}, "on_each_pair's_order": {"agree": 5, "disagree": 0, "too_close_to_tell": 1}, "mean_difference": -38.2, "mean_absolute_difference_as_percent_of_the_mean_size": 41.6, "mean_absolute_difference_in_changes_between_members_as_percent_of_their_mean_size": 55.1}, "LC-ωPBE-D3(BJ) against ωB97M-V": {"on_each_member's_sign": {"agree": 4, "disagree": 0}, "on_each_pair's_order": {"agree": 5, "disagree": 0, "too_close_to_tell": 1}, "mean_difference": 26.7, "mean_absolute_difference_as_percent_of_the_mean_size": 29.1, "mean_absolute_difference_in_changes_between_members_as_percent_of_their_mean_size": 14.8}, "ωB97M-V in C-PCM against ωB97M-V": {"on_each_member's_sign": {"agree": 4, "disagree": 0}, "on_each_pair's_order": {"agree": 5, "disagree": 0, "too_close_to_tell": 1}, "mean_difference": -7.0, "mean_absolute_difference_as_percent_of_the_mean_size": 9.1, "mean_absolute_difference_in_changes_between_members_as_percent_of_their_mean_size": 55.1}}}]}